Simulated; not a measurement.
{"formula": "Rh2IrO6", "space_group": "P4_2/mnm", "property": "a calculation that gave no result", "of": {"calculation": "magnetocrystalline anisotropy", "settings": {"functional": "r2SCAN", "self-consistent": false}}, "method": {"name": "magnetocrystalline anisotropy, for the crystal as relaxed in r²SCAN", "program": "dft"}, "notes": ["The remaining notes are on the crystal's structure and ground state.", "Without a U, r²SCAN can turn an insulating oxide or halide with moments into a metal.", "r²SCAN can give a metal moments that are too large, or that the real one lacks, and can choose the wrong order."], "caution": "The crystal's structure or ground state is in some doubt; see the notes after the results.", "structure": {"cell": {"a": 4.491, "c": 9.331}, "sites": [["Rh", "4e", 0, 0, 0.3334], ["Ir", "2a", 0, 0, 0], ["O", "4f", 0.3034, 0.3034, 0], ["O", "8j", 0.3087, 0.3087, 0.3343]], "relaxed_in": "r²SCAN", "starting_structure": "a guess, made by putting other elements into another crystal's structure, and relaxing or resizing it with learned potentials"}, "ground_state": {"method": "r²SCAN", "program": "dft", "energy_above_hull_meV_per_atom": 0, "magnetic_order": "ferromagnetic", "kind_of_order_is_decided_in_this_method": false}, "notes_on_the_results": {"notes": ["The anisotropy is not settled, since the spins' response to spin–orbit coupling could not be solved.", "The remaining notes are on the crystal's structure and ground state.", "The magnetic order is undecided, since the lowest states are too close to rank with confidence.", "The moments vanish in a run with spin–orbit coupling, so the magnetic order that is given may exist only without it."]}, "run_times": {"this_calculation": ["r²SCAN single point with force-theorem magnetic anisotropy, stopped by an error (18 atoms, 216 k-points, spin-polarised): 31 s on 16 vCPUs (AMD EPYC)."]}}